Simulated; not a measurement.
{"property": "how strain changes a point defect's energies", "host": "monoclinic ZrO2", "formula": "ZrO2", "defect": "Ir on a site of Zr", "symbol": "Ir_Zr", "method": "Plane-wave PAW DFT, in a supercell of 144 sites with one k-point away from Γ, Gaussian smearing of 0.01 eV and no symmetry, at 0 K and without vibrations, dispersion or spin–orbit coupling. Each charge starts from its own lowest site, structure and spin, which a search of many sites, rebonded shapes and random moves had found in r²SCAN and HSE06, without strain. HSE06 relaxed the atoms to 0.005 eV/Å without strain, and to 0.01 at each strain of the series. DD-r²SCAN and r²SCAN each moved the atoms again, without strain. Each method has its own lattice and elastic constants, and its cutoff's middle is 510 eV in HSE06, 570 eV in DD-r²SCAN and 570 eV in r²SCAN. DD-r²SCAN is a dielectric-dependent global hybrid on r²SCAN, whose 20.6% of exact exchange is the inverse of r²SCAN's optical permittivity. Each relaxed cell was searched for lower electronic states, with an open shell's net spin held. A strained one starts from the unstrained structure and magnetic order, so another form may come lower under strain. Dipoles come from the stress less the perfect supercell's, averaged over the defect's own symmetry. Charged formation energies have Kumagai and Oba's correction, with r²SCAN's static permittivity and its slope in the strain. Their dipoles take the band edge's own slope, in place of the program's estimated offset.", "known_error": "Against measurements, and as a share of their mean size, HSE06 missed the volumes of 12 dopants in Si, Ge, GaAs and diamond by 20% on average, the pressure shifts of 16 levels in Si, Ge, GaAs and InP by 19%, and the traceless dipoles of 6 defects in Si and diamond by 26%, with every clear sign right. Most of those levels' shifts are largely the band's own. No other host was checked, and so no oxide or nitride.", "definitions": "Strain and stress are positive in tension. The conventional cell's a lies along x and its b in the plane of x and y, and tensors are listed as xx, yy, zz, yz, xz and xy. The elastic dipole is minus the formation energy's slope in the strain, with the atoms' chemical potentials fixed. The relaxation volume is that energy's slope in the pressure, where 1 Å³ is 6.24 meV/GPa. It's the crystal's change of volume at a fixed number of sites. An atom's listed neighbours are only its nearest, and may leave out bonds that are over about a tenth longer. A charged defect's values depend on where its electrons go, and have the Fermi level tied to the valence band's top unless they name the conduction band. Where a strain splits either edge, dipoles and slopes take its mean, while the series takes the highest valence state and the lowest conduction one. Under biaxial strain the crystal is a film on the named plane with a free face, and under uniaxial stress a bar along the named direction with free sides, both by linear elasticity. The values hold only for the printed form and its copies under the host's symmetry. Any form on an unlike site or along an unlike bond wasn't strained, though it can lie close in energy and have slopes of the other sign.", "notes": ["At the charge +1: Another spin lay close in the search, so the spin is uncertain.", "By the search it can also take the charge -5, -3, +2 and +3, at which it wasn't strained.", "All the methods share a supercell and k-point that needn't have the host's symmetry. Where an unpaired electron has nearly equal orbitals to choose from, that can pick one or turn the dipole."], "host_crystal": {"space_group": "P2_1/c", "a_b_c_Å": {"HSE06": [5.15, 5.197, 5.323], "DD-r²SCAN": [5.135, 5.199, 5.305], "r²SCAN": [5.153, 5.225, 5.33]}, "β_in_HSE06_degrees": 99.6, "volume_per_atom_Å3": {"HSE06": 11.71, "DD-r²SCAN": 11.65, "r²SCAN": 11.8}, "bulk_modulus_GPa": {"HSE06": 203, "DD-r²SCAN": 185, "r²SCAN": 176}, "elastic_constants_in_HSE06_GPa": {"C11": 344, "C12": 177, "C13": 107, "C15": 45, "C22": 393, "C23": 170, "C25": -6, "C33": 293, "C35": 1, "C44": 87, "C46": -10, "C55": 92, "C66": 130}, "band_gap_eV": {"HSE06": 5.3, "DD-r²SCAN": 6.02, "r²SCAN": 4.15}, "gap_under_pressure_meV_per_GPa": {"HSE06": -3.6, "DD-r²SCAN": 1.9, "r²SCAN": 0.8}, "dipole_to_add_per_unit_charge_for_the_conduction_band_in_HSE06_eV": [0.1, 3.7, -3.5, 0.0, -2.1, 0.0]}, "states": [{"charge": 1, "net_spin_μB": 2, "structure_in_HSE06": {"point_group_within_0.04_Å": "1", "in_words": "One Ir has 6 O at 1.85 to 2.05 Å, and lies 0.28 Å from a site of Zr, which in the perfect crystal has 7 neighbours at a mean 2.15 Å. The host's other largest moves are O by 0.35 Å. The largest moments, in μB, are 1.25 on Ir, 0.29 on O, 0.13 on O and 0.10 on O.", "nearest_atoms_Å": ["Ir 0.00 0.00 0.00", "O -1.54 1.01 -0.06", "O -0.74 -0.83 -1.63", "O -0.97 -1.47 0.92", "O 1.52 -1.11 -0.60", "O 1.10 1.41 -0.99", "O 0.74 1.14 1.54", "O 1.38 -1.36 2.11"]}, "Bader_charges_and_volumes_in_HSE06": "Ir +2.17 e and 11.3 Å³; the perfect host's O -1.36 e and 12.7 Å³; the perfect host's Zr +2.73 e and 9.8 Å³", "elastic_dipole_eV": {"HSE06": [-4.6, -6.1, 4.0, -0.9, 3.6, -5.7], "DD-r²SCAN": [-5.0, -6.6, 3.2, -1.0, 3.5, -5.8], "r²SCAN": [-4.3, -5.7, 3.2, -1.0, 3.2, -5.4]}, "relaxation_volume_Å3": {"HSE06": -1.1, "DD-r²SCAN": -1.2, "r²SCAN": -1.0}, "relaxation_volume_with_the_Fermi_level_at_the_conduction_band_Å3": {"HSE06": -1.7, "DD-r²SCAN": -0.9, "r²SCAN": -0.9}, "slopes_of_the_formation_energy": {"meV_per_%_of_biaxial_strain": {"(0 0 1)": {"HSE06": 160, "DD-r²SCAN": 160, "r²SCAN": 143}}, "meV_per_%_of_strain_under_uniaxial_stress": {"[1 0 0]": {"HSE06": 45, "DD-r²SCAN": 41, "r²SCAN": 38}}}}, {"charge": 0, "net_spin_μB": 1, "structure_in_HSE06": {"point_group_within_0.04_Å": "1", "in_words": "One Ir has 6 O at 1.94 to 2.12 Å, and lies 0.24 Å from a site of Zr, which in the perfect crystal has 7 neighbours at a mean 2.15 Å. The largest moments, in μB, are 0.74 on Ir.", "nearest_atoms_Å": ["Ir 0.00 0.00 0.00", "O -1.64 1.02 -0.10", "O -0.75 -0.82 -1.64", "O -1.07 -1.48 0.93", "O 1.10 1.43 -1.01", "O 1.57 -1.14 -0.71", "O 0.71 1.24 1.56"]}, "Bader_charges_and_volumes_in_HSE06": "Ir +1.88 e and 12.4 Å³", "elastic_dipole_eV": {"HSE06": [-2.3, -7.5, -0.2, -0.4, 1.9, -4.2], "DD-r²SCAN": [-1.9, -7.8, 0.3, -0.5, 1.5, -4.2], "r²SCAN": [-1.6, -6.9, 0.0, -0.3, 1.2, -3.9]}, "relaxation_volume_Å3": {"HSE06": -1.9, "DD-r²SCAN": -1.0, "r²SCAN": -1.1}, "slopes_of_the_formation_energy": {"meV_per_%_of_biaxial_strain": {"(0 0 1)": {"HSE06": 103, "DD-r²SCAN": 106, "r²SCAN": 91}}, "meV_per_%_of_strain_under_uniaxial_stress": {"[1 0 0]": {"HSE06": 2, "DD-r²SCAN": -7, "r²SCAN": -6}}}}, {"charge": -1, "net_spin_μB": 0, "structure_in_HSE06": {"point_group_within_0.1_Å": "1", "in_words": "One Ir has 6 O at 2.00 to 2.21 Å, and lies 0.31 Å from a site of Zr, which in the perfect crystal has 7 neighbours at a mean 2.15 Å. The host's other largest moves are O by 0.35 Å.", "nearest_atoms_Å": ["Ir 0.00 0.00 0.00", "O -1.72 1.01 -0.01", "O -0.73 -0.84 -1.66", "O 1.14 1.45 -0.97", "O -1.04 -1.53 0.97", "O 1.66 -1.20 -0.67", "O 0.75 1.24 1.66", "O 1.40 -1.37 2.14"]}, "Bader_charges_and_volumes_in_HSE06": "Ir +1.50 e and 13.7 Å³", "elastic_dipole_eV": {"HSE06": [2.9, -5.3, -1.0, 0.1, 1.8, -4.6], "DD-r²SCAN": [4.1, -5.7, 1.1, 0.0, 1.5, -4.6], "r²SCAN": [3.9, -5.3, 1.1, 0.0, 1.4, -4.6]}, "relaxation_volume_Å3": {"HSE06": -0.2, "DD-r²SCAN": 1.7, "r²SCAN": 1.7}, "relaxation_volume_with_the_Fermi_level_at_the_conduction_band_Å3": {"HSE06": 0.3, "DD-r²SCAN": 1.4, "r²SCAN": 1.5}, "slopes_of_the_formation_energy": {"meV_per_%_of_biaxial_strain": {"(0 0 1)": {"HSE06": 22, "DD-r²SCAN": 33, "r²SCAN": 31}}, "meV_per_%_of_strain_under_uniaxial_stress": {"[1 0 0]": {"HSE06": -43, "DD-r²SCAN": -58, "r²SCAN": -54}}}}], "levels": [{"transition": "(+1/0)", "above_the_valence_band_eV": {"HSE06": 1.73, "DD-r²SCAN": 2.07, "r²SCAN": 1.23}, "growth_of_its_distance_from_the_valence_band_meV_per_GPa": {"HSE06": -5, "DD-r²SCAN": 1, "r²SCAN": 0}, "growth_of_its_distance_from_the_conduction_band_meV_per_GPa": {"HSE06": 1, "DD-r²SCAN": 0, "r²SCAN": 1}}, {"transition": "(0/-1)", "above_the_valence_band_eV": {"HSE06": 2.61, "DD-r²SCAN": 3.0, "r²SCAN": 2.01}, "growth_of_its_distance_from_the_valence_band_meV_per_GPa": {"HSE06": 10, "DD-r²SCAN": 17, "r²SCAN": 17}, "growth_of_its_distance_from_the_conduction_band_meV_per_GPa": {"HSE06": -14, "DD-r²SCAN": -15, "r²SCAN": -16}}], "agreement_of_the_methods": "Each of the defect's volumes and slopes has 3 methods. Of the 13 that aren't close to zero, they differ on the sign of 2 (the volume of the charge -1 and the shift of (+1/0) from the valence band), and their range is a median 35% of the largest size. They differ on the order of the charges' volumes.", "series_in_HSE06": {"hydrostatic_pressure": {"volume_change_%": [-1.5, 0.0, 1.5], "pressure_GPa": [2.91, 0.0, -3.05], "band_gap_eV": [5.294, 5.296, 5.311], "charge_+1": {"change_in_formation_energy_meV": [-23, 0, 12], "the_same_at_the_conduction_band_meV": [-25, 0, 26], "mean_distance_from_Ir_to_its_6_nearest_O_Å": [1.975, 1.978, 1.982]}, "charge_0": {"change_in_formation_energy_meV": [-30, 0, 37], "mean_distance_from_Ir_to_its_6_nearest_O_Å": [2.031, 2.035, 2.04]}, "charge_-1": {"change_in_formation_energy_meV": [10, 0, 15], "mean_distance_from_Ir_to_its_6_nearest_O_Å": [2.079, 2.086, 2.095]}, "(+1/0)_above_the_valence_band_eV": [1.728, 1.734, 1.76], "(0/-1)_above_the_valence_band_eV": [2.645, 2.605, 2.583]}, "biaxial_strain_on_(0 0 1)": {"strain_%": [-2.0, -1.0, 0.0, 1.0, 2.0], "stress_GPa": [-8.19, -4.09, 0.0, 3.97, 7.74], "volume_change_per_unit_strain": 1.05, "band_gap_eV": [5.553, 5.396, 5.296, 5.226, 5.17], "rise_of_the_valence_top_beyond_its_mean_slope_meV": [-42, -12, 0, -10, -36], "charge_+1": {"change_in_formation_energy_meV": [-398, -182, 0, 138, 236], "the_same_at_the_conduction_band_meV": [-141, -82, 0, 68, 110], "mean_distance_from_Ir_to_its_6_nearest_O_Å": [1.964, 1.971, 1.978, 1.984, 1.99]}, "charge_0": {"change_in_formation_energy_meV": [-238, -112, 0, 95, 173], "mean_distance_from_Ir_to_its_6_nearest_O_Å": [2.017, 2.026, 2.035, 2.045, 2.053]}, "charge_-1": {"change_in_formation_energy_meV": [-18, -16, 0, 24, 49], "mean_distance_from_Ir_to_its_6_nearest_O_Å": [2.067, 2.077, 2.086, 2.095, 2.104]}, "(+1/0)_above_the_valence_band_eV": [1.894, 1.804, 1.734, 1.691, 1.671], "(0/-1)_above_the_valence_band_eV": [2.824, 2.701, 2.605, 2.534, 2.481]}, "uniaxial_stress_along_[1 0 0]": {"strain_%": [-1.0, 0.0, 1.0], "stress_GPa": [-2.3, 0.0, 2.43], "volume_change_per_unit_strain": 0.47, "band_gap_eV": [5.296, 5.296, 5.285], "charge_+1": {"change_in_formation_energy_meV": [-43, 0, 42], "the_same_at_the_conduction_band_meV": [-43, 0, 31], "mean_distance_from_Ir_to_its_6_nearest_O_Å": [1.977, 1.978, 1.979]}, "charge_0": {"change_in_formation_energy_meV": [0, 0, 4], "mean_distance_from_Ir_to_its_6_nearest_O_Å": [2.034, 2.035, 2.037]}, "charge_-1": {"change_in_formation_energy_meV": [44, 0, -42], "mean_distance_from_Ir_to_its_6_nearest_O_Å": [2.084, 2.086, 2.089]}, "(+1/0)_above_the_valence_band_eV": [1.777, 1.734, 1.696], "(0/-1)_above_the_valence_band_eV": [2.65, 2.605, 2.56]}}, "run_times": ["HSE06 relaxation and search for lower states of the perfect supercell, in the DFT code (144 atoms): 37 s on one H200.", "HSE06 relaxation and search for lower states, in the DFT code, 3 runs (144 atoms): 36 to 59 s each on one H100.", "HSE06 relaxations and searches for lower states under strain of the perfect supercell, in the DFT code, 2 runs (144 atoms): 54 to 107 s each on one H100.", "HSE06 relaxations and searches for lower states under strain of the perfect supercell, in the DFT code (144 atoms): 51 s on one H200.", "HSE06 relaxations and searches for lower states under strain, in the DFT code, 3 runs (144 atoms): 240 to 399 s each on one H100.", "DD-r²SCAN relaxation and search for lower states of the perfect supercell, in the DFT code (144 atoms): 49 s on one H200.", "DD-r²SCAN relaxation and search for lower states, in the DFT code, 3 runs (144 atoms): 56 to 77 s each on one H100.", "r²SCAN relaxation and search for lower states of the perfect supercell, in the DFT code (144 atoms): 147 s on 8 vCPUs (AMD EPYC).", "r²SCAN relaxation and search for lower states, in the DFT code, 3 runs (144 atoms): 315 to 585 s each on 8 vCPUs (AMD EPYC)."]}